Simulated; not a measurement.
{"material": "P4/nmm SnO(001) on I-42d CuPN₂(101)", "family": "junctions of semiconductors and insulators", "design": {"substrate": "CuPN2", "film": "SnO", "fit": 1}, "method": "One abrupt interface between two stoichiometric slabs in vacuum, at 0 K, with the film strained to the substrate. Indices are on the axes of each space group's standard setting. Each crystal was relaxed beforehand in r²SCAN+rVV10 in VASP. The learned potential PET-MAD ranked its faces and endings, and with D3 chose the arrangement, and but for magnetic metals and some other magnets set the film's thinning and inner displacements and each slab's far face, which DFT holds as they are. r²SCAN+rVV10 in our DFT code (PAW, 480 eV, dipole correction) relaxed up to 6 Å on each side of the interface, and the same atoms of each slab alone, for up to three pairs of endings. The values are those of the pair with the highest work of separation less the cost of its two cuts, which is the potential's less what the bare slabs gain in DFT. Band edges are those of the unstrained bulk crystals in HSE06, plus any spin–orbit shift from r²SCAN in VASP, lined up by the atoms' potentials in each slab's middle, and followed to the interface along any field there.", "check_against_measurements": {"summary": "The valence offsets were compared with published measurements on 103 pairs, whatever face was measured, and the conduction offsets on 40, many of them derived from measured gaps. They were 0.91 and 0.93 eV off (root mean square). Half of the valence offsets were within 0.38 eV, but 19 missed by over 1 eV, and the worst by 3.9 eV. Sorted afterwards, those with a face that is said to be made neutral by a partly filled plane, or with a warning of a field, did no better than predicting no change, and those with a gap of over 6 eV were about 1.2 eV off. The work and the dipole are unchecked. About a fifth of the library was added after this comparison: most of its magnets, ordered alloys and semimetals, every crystal of over 24 atoms, and those with Pr, Nd or a noble gas.", "properties": {"valence offset": {"bar": "missed, with a mean error in a change of 0.92 eV, against a bar of 0.35 and 1.76 for predicting no change", "least_change_taken_as_resolved": "0.95 eV"}, "conduction offset": {"bar": "missed, with a mean error in a change of 0.70 eV, against a bar of 0.35 and 1.42 for predicting no change", "least_change_taken_as_resolved": "0.95 eV"}}}, "known_limit": "Our DFT code often warns that a k-mesh, which is shifted off Γ, lacks the crystal's symmetry. For 107 bulk crystals with that warning, the HSE06 gaps were within 0.1 eV of VASP's. Its effect on the slabs is untested.", "warnings": ["Nothing tests how far the two crystals would react in time, or whether this interface could be grown. Other faces, endings or oxygen contents can give very different values."], "caution": "Some of these results are doubtful; see the notes after them.", "substrate": {"formula": "CuPN2", "space_group": "I-42d", "lattice_lengths_A": [4.45, 4.45, 7.667], "face": "(101)", "cells_in_the_ending": 2, "outer_planes_before_relaxing": "Cu, N at 0.5 Å, Cu at 1.0 Å, P₂N₂ at 1.8 Å", "on_the_relaxed_bare_face": "each element's outermost atom lies at a depth of 0.0 Å for Cu, 0.2 Å for N and 1.5 Å for P", "hse06_gap_eV": 3.29, "r2scan_rvv10_gap_without_spin_orbit_coupling_eV": 2.12, "spin_orbit_coupling_included": true, "bare_ionisation_energy_eV": 6.32, "bare_electron_affinity_eV": 3.03}, "film": {"formula": "SnO", "space_group": "P4/nmm", "lattice_lengths_A": [3.797, 3.797, 4.771], "face": "(001)", "cells_in_the_ending": 1, "outer_planes_before_relaxing": "Sn, O₂ at 1.2 Å, Sn at 2.3 Å", "on_the_relaxed_bare_face": "each element's outermost atom lies at a depth of 0.0 Å for Sn and 1.1 Å for O", "note": "The lattice lengths are the unstrained crystal's, and the bare levels the strained film's.", "hse06_gap_eV": 0.24, "r2scan_rvv10_gap_without_spin_orbit_coupling_eV": -0.01, "spin_orbit_coupling_included": true, "bare_ionisation_energy_eV": 4.24, "bare_electron_affinity_eV": 4.0}, "fit": "5 cells of SnO(001) on 4 of CuPN₂(101), with [2-10] along [10-1], in 78.9 Å² and 260 atoms; the film is strained by +4.8% and +4.4% in the plane and −1.5% along its normal", "values": {"valence_offset_eV": 1.66, "conduction_offset_eV": -1.39, "work_of_separation_J_per_m2": 0.92, "shortest_distance_across_A": 2.21, "interface_dipole_eV": -0.42, "alignment": "straddling (type I), with the lower conduction edge in SnO and the higher valence edge in SnO"}, "standard_errors": {}, "definitions": {"valence_offset_eV": "The film's valence edge less the substrate's.", "conduction_offset_eV": "The film's conduction edge less the substrate's.", "work_of_separation_J_per_m2": "The energy to part the interface into two relaxed slabs, with the film still strained.", "shortest_distance_across_A": "The shortest distance between an atom of the substrate and one of the film.", "interface_dipole_eV": "How far joining raises the film's levels against the substrate's, from where a common vacuum level puts them."}, "search": ["the learned potential PET-MAD, with D3's dispersion, relaxed 32 placings, and has a work of separation of 1.04 J/m² for this one", "CuPN₂(101) is made neutral by a partly filled outer plane, and ends, before relaxing and in 2 cells of its face, in Cu, N at 0.5 Å, Cu at 1.0 Å, P₂N₂ at 1.8 Å", "SnO ends, before relaxing and in one cell of its face, in Sn, O₂ at 1.2 Å, Sn at 2.3 Å"], "other_endings": [], "bonding": "shortest distance across 2.21 Å (Sn–N, the film's atom first); contacts within 1.17 times their covalent radii and 0.7 Å of both atoms' shortest: Sn–N 2.5 per nm² at 2.21–2.24 Å, Sn–Cu 6.3 per nm² at 2.48–2.64 Å", "structure": {"cell_A": [[0.0, 8.865, 0.0], [-8.9, 0.0, 0.0], [0.0, 0.0, 56.0]], "symbols": "Cu N Cu N N P P N N P P N N Cu Cu N N Cu Cu N N P P N N P P N N Cu Cu N N Cu Cu N N P P N N P P N N Cu Cu N N Cu Cu N N P P N N P P N N Cu Cu N N Cu Cu N N P P N N P P N N Cu N Cu Cu N Cu N N P P N N P P N N Cu Cu N N Cu Cu N N P P N N P P N N Cu Cu N N Cu Cu N N P P N N P P N N Cu Cu N N Cu Cu N N P P N N P P N N Cu Cu N N Cu Cu N N P P N N P P N N Cu N Cu Sn O O Sn Sn O O Sn Sn O O Sn Sn O O Sn Sn O O Sn Sn O O Sn Sn O O Sn Sn O O Sn Sn O O Sn Sn O O Sn Sn O O Sn Sn O O Sn Sn O O Sn Sn O O Sn Sn O O Sn Sn O O Sn Sn O O Sn Sn O O Sn Sn O O Sn Sn O O Sn Sn O O Sn Sn O O Sn Sn O O Sn Sn O O Sn Sn O O Sn", "substrate_atoms": 160, "positions_from_the_learned_potential_A": [[-4.44, 6.99, 6.7], [-2.9, 8.02, 6.81], [-4.23, 0.45, 7.51], [-1.14, 6.46, 8.15], [-3.33, 2.1, 8.12], [-2.24, 7.7, 8.22], [-4.48, 3.33, 8.12], [-3.7, 4.66, 8.81], [-1.44, 0.25, 8.75], [-4.44, 6.03, 9.22], [-2.21, 1.66, 9.2], [-3.32, 7.24, 9.46], [-1.09, 2.83, 9.46], [-4.44, 8.81, 10.15], [-2.22, 4.38, 10.1], [-0.77, 5.77, 10.69], [-2.98, 1.33, 10.67], [-2.23, 7.14, 11.15], [-4.47, 2.68, 11.13], [-1.11, 8.71, 11.95], [-3.34, 4.27, 11.94], [-2.23, 1.05, 12.09], [-4.45, 5.48, 12.09], [-3.71, 6.87, 12.59], [-1.49, 2.43, 12.59], [-4.45, 8.25, 13.07], [-2.22, 3.82, 13.07], [-3.34, 0.59, 13.22], [-1.11, 5.02, 13.22], [-4.45, 2.16, 14.03], [-2.22, 6.6, 14.03], [-0.74, 7.98, 14.51], [-2.96, 3.55, 14.51], [-2.22, 0.51, 14.99], [-4.45, 4.94, 14.99], [-1.11, 2.08, 15.8], [-3.34, 6.51, 15.8], [-2.22, 3.28, 15.96], [-4.45, 7.71, 15.96], [-3.71, 0.24, 16.44], [-1.49, 4.67, 16.44], [-4.45, 1.62, 16.92], [-2.22, 6.06, 16.92], [-3.34, 2.82, 17.07], [-1.11, 7.25, 17.07], [-4.45, 4.4, 17.88], [-2.22, 8.83, 17.88], [-0.74, 1.35, 18.36], [-2.96, 5.78, 18.36], [-2.22, 2.74, 18.84], [-4.45, 7.17, 18.84], [-1.11, 4.32, 19.65], [-3.34, 8.75, 19.65], [-2.22, 5.51, 19.8], [-4.45, 1.08, 19.8], [-3.71, 2.47, 20.29], [-1.49, 6.9, 20.29], [-4.46, 3.86, 20.78], [-2.23, 8.28, 20.78], [-3.33, 5.05, 20.94], [-1.12, 0.62, 20.93], [-4.43, 6.63, 21.7], [-2.18, 2.2, 21.78], [-0.73, 3.64, 22.19], [-2.96, 8.01, 22.23], [-2.25, 4.96, 22.79], [-4.51, 0.45, 22.74], [-1.08, 6.5, 23.52], [-3.43, 2.02, 23.46], [-2.26, 7.67, 23.7], [-4.51, 3.29, 23.69], [-3.77, 4.67, 24.12], [-1.54, 0.16, 24.29], [-4.56, 6.05, 24.59], [-1.94, 1.67, 23.99], [-3.4, 7.22, 24.77], [-1.11, 2.86, 24.67], [-1.63, 4.0, 26.31], [-0.5, 5.73, 26.16], [-2.24, 6.39, 26.05], [-8.89, 6.99, 6.7], [-7.35, 8.02, 6.81], [-8.68, 0.45, 7.51], [-5.59, 6.46, 8.15], [-7.78, 2.1, 8.12], [-6.69, 7.7, 8.22], [-0.03, 3.33, 8.12], [-8.15, 4.66, 8.81], [-5.89, 0.25, 8.75], [-8.89, 6.03, 9.22], [-6.66, 1.66, 9.2], [-7.77, 7.24, 9.46], [-5.54, 2.83, 9.46], [-8.89, 8.81, 10.15], [-6.67, 4.38, 10.1], [-5.22, 5.77, 10.69], [-7.43, 1.33, 10.67], [-6.68, 7.14, 11.15], [-0.02, 2.68, 11.13], [-5.56, 8.71, 11.95], [-7.79, 4.27, 11.94], [-6.68, 1.05, 12.09], [-0.0, 5.48, 12.09], [-8.16, 6.87, 12.59], [-5.94, 2.43, 12.59], [-8.9, 8.25, 13.07], [-6.68, 3.82, 13.07], [-7.79, 0.59, 13.22], [-5.56, 5.02, 13.22], [-8.9, 2.16, 14.03], [-6.68, 6.6, 14.03], [-5.19, 7.98, 14.51], [-7.41, 3.55, 14.51], [-6.68, 0.51, 14.99], [-8.9, 4.94, 14.99], [-5.56, 2.08, 15.8], [-7.79, 6.51, 15.8], [-6.68, 3.28, 15.96], [-8.9, 7.71, 15.96], [-8.16, 0.24, 16.44], [-5.94, 4.67, 16.44], [-8.9, 1.62, 16.92], [-6.68, 6.06, 16.92], [-7.79, 2.82, 17.07], [-5.56, 7.25, 17.07], [-8.9, 4.4, 17.88], [-6.68, 8.83, 17.88], [-5.19, 1.35, 18.36], [-7.41, 5.78, 18.36], [-6.68, 2.74, 18.84], [-8.9, 7.17, 18.84], [-5.56, 4.32, 19.65], [-7.79, 8.75, 19.65], [-6.68, 5.51, 19.8], [-8.9, 1.08, 19.8], [-8.16, 2.47, 20.29], [-5.94, 6.9, 20.29], [-8.89, 3.87, 20.76], [-6.69, 8.29, 20.77], [-7.79, 5.07, 20.92], [-5.57, 0.62, 20.93], [-0.03, 6.63, 21.76], [-6.68, 2.2, 21.71], [-5.22, 3.56, 22.19], [-7.48, 8.03, 22.18], [-6.66, 4.96, 22.69], [-0.07, 0.61, 22.79], [-5.58, 6.55, 23.37], [-7.76, 2.1, 23.39], [-6.69, 7.76, 23.62], [-8.81, 3.33, 23.63], [-8.07, 4.69, 24.13], [-5.94, 0.24, 24.07], [-8.83, 6.07, 24.69], [-6.74, 1.57, 24.75], [-7.76, 7.29, 24.73], [-5.58, 2.78, 24.76], [-6.61, 4.3, 25.58], [-5.37, 5.87, 25.98], [-6.5, 7.51, 26.33], [-4.3, 2.77, 49.3], [-6.08, 1.88, 48.21], [-3.41, 1.0, 48.2], [-5.19, 0.11, 47.11], [-4.31, 2.77, 44.48], [-6.09, 1.88, 43.38], [-3.42, 0.99, 43.38], [-5.2, 0.11, 42.28], [-4.31, 2.77, 39.78], [-6.09, 1.88, 38.68], [-3.42, 0.99, 38.68], [-5.2, 0.11, 37.58], [-4.31, 2.77, 35.07], [-6.09, 1.88, 33.98], [-3.42, 0.99, 33.98], [-5.2, 0.11, 32.88], [-4.41, 2.7, 30.16], [-6.56, 1.83, 28.84], [-3.79, 0.98, 28.9], [-5.53, 0.08, 28.1], [-0.74, 4.54, 49.3], [-2.52, 3.66, 48.21], [-8.75, 2.77, 48.2], [-1.63, 1.89, 47.11], [-0.75, 4.54, 44.48], [-2.53, 3.65, 43.38], [-8.76, 2.77, 43.38], [-1.64, 1.88, 42.28], [-0.75, 4.54, 39.78], [-2.53, 3.65, 38.68], [-8.76, 2.77, 38.68], [-1.64, 1.88, 37.58], [-0.75, 4.54, 35.07], [-2.53, 3.65, 33.98], [-8.76, 2.77, 33.98], [-1.64, 1.88, 32.88], [-0.84, 4.68, 30.28], [-2.5, 3.42, 29.65], [-8.86, 3.17, 29.03], [-1.71, 2.23, 28.14], [-2.52, 8.09, 49.3], [-4.3, 7.2, 48.21], [-1.63, 6.32, 48.2], [-3.41, 5.43, 47.11], [-2.53, 8.09, 44.48], [-4.31, 7.2, 43.38], [-1.64, 6.31, 43.38], [-3.42, 5.43, 42.28], [-2.53, 8.09, 39.78], [-4.31, 7.2, 38.68], [-1.64, 6.31, 38.68], [-3.42, 5.43, 37.58], [-2.53, 8.09, 35.07], [-4.31, 7.2, 33.98], [-1.64, 6.31, 33.98], [-3.42, 5.43, 32.88], [-2.52, 8.1, 29.95], [-4.41, 6.97, 28.89], [-1.32, 6.48, 29.07], [-3.95, 5.37, 27.6], [-7.86, 1.0, 49.3], [-0.74, 0.11, 48.21], [-6.97, 8.09, 48.2], [-8.75, 7.2, 47.11], [-7.87, 0.99, 44.48], [-0.75, 0.11, 43.38], [-6.98, 8.08, 43.38], [-8.76, 7.2, 42.28], [-7.87, 0.99, 39.78], [-0.75, 0.11, 38.68], [-6.98, 8.08, 38.68], [-8.76, 7.2, 37.58], [-7.87, 0.99, 35.07], [-0.75, 0.11, 33.98], [-6.98, 8.08, 33.98], [-8.76, 7.2, 32.88], [-8.01, 1.09, 30.23], [-0.97, 0.54, 29.08], [-6.73, 8.27, 29.7], [-8.62, 7.01, 27.83], [-6.08, 6.32, 49.3], [-7.86, 5.43, 48.21], [-5.19, 4.54, 48.2], [-6.97, 3.66, 47.11], [-6.09, 6.31, 44.48], [-7.87, 5.42, 43.38], [-5.2, 4.54, 43.38], [-6.98, 3.65, 42.28], [-6.09, 6.31, 39.78], [-7.87, 5.42, 38.68], [-5.2, 4.54, 38.68], [-6.98, 3.65, 37.58], [-6.09, 6.31, 35.07], [-7.87, 5.42, 33.98], [-5.2, 4.54, 33.98], [-6.98, 3.65, 32.88], [-6.05, 6.37, 30.27], [-7.55, 5.55, 28.98], [-5.13, 4.15, 28.75], [-7.11, 3.67, 27.92]], "relaxed_positions_A": [[-4.44, 6.99, 6.7], [-2.9, 8.02, 6.81], [-4.23, 0.45, 7.51], [-1.14, 6.46, 8.15], [-3.33, 2.1, 8.12], [-2.24, 7.7, 8.22], [-4.48, 3.33, 8.12], [-3.7, 4.66, 8.81], [-1.44, 0.25, 8.75], [-4.44, 6.03, 9.22], [-2.21, 1.66, 9.2], [-3.32, 7.24, 9.46], [-1.09, 2.83, 9.46], [-4.44, 8.81, 10.15], [-2.22, 4.38, 10.1], [-0.77, 5.77, 10.69], [-2.98, 1.33, 10.67], [-2.23, 7.14, 11.15], [-4.47, 2.68, 11.13], [-1.11, 8.71, 11.95], [-3.34, 4.27, 11.94], [-2.23, 1.05, 12.09], [-4.45, 5.48, 12.09], [-3.71, 6.87, 12.59], [-1.49, 2.43, 12.59], [-4.45, 8.25, 13.07], [-2.22, 3.82, 13.07], [-3.34, 0.59, 13.22], [-1.11, 5.02, 13.22], [-4.45, 2.16, 14.03], [-2.22, 6.6, 14.03], [-0.74, 7.98, 14.51], [-2.96, 3.55, 14.51], [-2.22, 0.51, 14.99], [-4.45, 4.94, 14.99], [-1.11, 2.08, 15.8], [-3.34, 6.51, 15.8], [-2.22, 3.28, 15.96], [-4.45, 7.71, 15.96], [-3.71, 0.24, 16.44], [-1.49, 4.67, 16.44], [-4.45, 1.62, 16.92], [-2.22, 6.06, 16.92], [-3.34, 2.82, 17.07], [-1.11, 7.25, 17.07], [-4.45, 4.4, 17.88], [-2.22, 8.83, 17.88], [-0.74, 1.35, 18.36], [-2.96, 5.78, 18.36], [-2.22, 2.74, 18.84], [-4.45, 7.17, 18.84], [-1.11, 4.32, 19.65], [-3.34, 8.75, 19.65], [-2.22, 5.51, 19.8], [-4.45, 1.08, 19.8], [-3.71, 2.47, 20.29], [-1.49, 6.9, 20.29], [-4.46, 3.86, 20.79], [-2.24, 8.27, 20.79], [-3.33, 5.05, 20.94], [-1.12, 0.62, 20.94], [-4.43, 6.62, 21.73], [-2.22, 2.17, 21.78], [-0.73, 3.63, 22.2], [-2.95, 8.01, 22.24], [-2.28, 4.96, 22.79], [-4.51, 0.45, 22.74], [-1.1, 6.49, 23.52], [-3.42, 2.03, 23.49], [-2.26, 7.66, 23.72], [-4.51, 3.3, 23.71], [-3.77, 4.67, 24.16], [-1.55, 0.15, 24.31], [-4.56, 6.06, 24.63], [-1.93, 1.67, 24.0], [-3.39, 7.21, 24.8], [-1.1, 2.85, 24.68], [-1.5, 4.03, 26.25], [-0.52, 5.77, 26.17], [-2.29, 6.46, 26.25], [-8.89, 6.99, 6.7], [-7.35, 8.02, 6.81], [-8.68, 0.45, 7.51], [-5.59, 6.46, 8.15], [-7.78, 2.1, 8.12], [-6.69, 7.7, 8.22], [-0.03, 3.33, 8.12], [-8.15, 4.66, 8.81], [-5.89, 0.25, 8.75], [-8.89, 6.03, 9.22], [-6.66, 1.66, 9.2], [-7.77, 7.24, 9.46], [-5.54, 2.83, 9.46], [-8.89, 8.81, 10.15], [-6.67, 4.38, 10.1], [-5.22, 5.77, 10.69], [-7.43, 1.33, 10.67], [-6.68, 7.14, 11.15], [-0.02, 2.68, 11.13], [-5.56, 8.71, 11.95], [-7.79, 4.27, 11.94], [-6.68, 1.05, 12.09], [-0.0, 5.48, 12.09], [-8.16, 6.87, 12.59], [-5.94, 2.43, 12.59], [-8.9, 8.25, 13.07], [-6.68, 3.82, 13.07], [-7.79, 0.59, 13.22], [-5.56, 5.02, 13.22], [-8.9, 2.16, 14.03], [-6.68, 6.6, 14.03], [-5.19, 7.98, 14.51], [-7.41, 3.55, 14.51], [-6.68, 0.51, 14.99], [-8.9, 4.94, 14.99], [-5.56, 2.08, 15.8], [-7.79, 6.51, 15.8], [-6.68, 3.28, 15.96], [-8.9, 7.71, 15.96], [-8.16, 0.24, 16.44], [-5.94, 4.67, 16.44], [-8.9, 1.62, 16.92], [-6.68, 6.06, 16.92], [-7.79, 2.82, 17.07], [-5.56, 7.25, 17.07], [-8.9, 4.4, 17.88], [-6.68, 8.83, 17.88], [-5.19, 1.35, 18.36], [-7.41, 5.78, 18.36], [-6.68, 2.74, 18.84], [-8.9, 7.17, 18.84], [-5.56, 4.32, 19.65], [-7.79, 8.75, 19.65], [-6.68, 5.51, 19.8], [-8.9, 1.08, 19.8], [-8.16, 2.47, 20.29], [-5.94, 6.9, 20.29], [-8.9, 3.87, 20.76], [-6.69, 8.28, 20.77], [-7.78, 5.07, 20.93], [-5.56, 0.62, 20.93], [-0.02, 6.62, 21.77], [-6.68, 2.2, 21.73], [-5.21, 3.56, 22.21], [-7.47, 8.03, 22.19], [-6.68, 4.96, 22.7], [-0.05, 0.61, 22.76], [-5.57, 6.54, 23.39], [-7.76, 2.1, 23.42], [-6.69, 7.75, 23.63], [-8.82, 3.33, 23.63], [-8.09, 4.69, 24.16], [-5.95, 0.24, 24.1], [-8.85, 6.08, 24.69], [-6.72, 1.59, 24.75], [-7.77, 7.3, 24.74], [-5.57, 2.79, 24.79], [-6.6, 4.32, 25.66], [-5.4, 5.9, 26.01], [-6.54, 7.56, 26.33], [-4.38, 2.84, 49.17], [-6.17, 1.96, 48.08], [-3.5, 1.07, 48.07], [-5.28, 0.18, 46.98], [-4.4, 2.84, 44.35], [-6.18, 1.95, 43.26], [-3.51, 1.06, 43.25], [-5.29, 0.18, 42.15], [-4.4, 2.84, 39.65], [-6.18, 1.95, 38.56], [-3.51, 1.06, 38.55], [-5.29, 0.18, 37.45], [-4.4, 2.84, 34.95], [-6.18, 1.95, 33.85], [-3.51, 1.06, 33.85], [-5.29, 0.18, 32.75], [-4.43, 2.74, 30.19], [-6.54, 1.87, 28.98], [-3.82, 0.97, 29.0], [-5.55, 0.09, 28.18], [-0.82, 4.62, 49.17], [-2.61, 3.73, 48.08], [-8.84, 2.84, 48.07], [-1.72, 1.96, 46.98], [-0.84, 4.61, 44.35], [-2.62, 3.72, 43.26], [-8.85, 2.84, 43.25], [-1.73, 1.95, 42.15], [-0.84, 4.61, 39.65], [-2.62, 3.72, 38.56], [-8.85, 2.84, 38.55], [-1.73, 1.95, 37.45], [-0.84, 4.61, 34.95], [-2.62, 3.72, 33.85], [-8.85, 2.84, 33.85], [-1.73, 1.95, 32.75], [-0.9, 4.74, 30.27], [-2.55, 3.49, 29.57], [-8.88, 3.18, 29.1], [-1.7, 2.25, 28.13], [-2.6, 8.16, 49.17], [-4.39, 7.27, 48.08], [-1.72, 6.39, 48.07], [-3.5, 5.5, 46.98], [-2.62, 8.16, 44.35], [-4.4, 7.27, 43.26], [-1.73, 6.38, 43.25], [-3.51, 5.5, 42.15], [-2.62, 8.16, 39.65], [-4.4, 7.27, 38.56], [-1.73, 6.38, 38.55], [-3.51, 5.5, 37.45], [-2.62, 8.16, 34.95], [-4.4, 7.27, 33.85], [-1.73, 6.38, 33.85], [-3.51, 5.5, 32.75], [-2.48, 8.19, 30.04], [-4.59, 7.02, 29.0], [-1.37, 6.55, 29.08], [-4.04, 5.46, 27.71], [-7.94, 1.07, 49.17], [-0.83, 0.18, 48.08], [-7.06, 8.16, 48.07], [-8.84, 7.28, 46.98], [-7.96, 1.07, 44.35], [-0.84, 0.18, 43.26], [-7.07, 8.16, 43.25], [-8.85, 7.27, 42.15], [-7.96, 1.07, 39.65], [-0.84, 0.18, 38.56], [-7.07, 8.16, 38.55], [-8.85, 7.27, 37.45], [-7.96, 1.07, 34.95], [-0.84, 0.18, 33.85], [-7.07, 8.16, 33.85], [-8.85, 7.27, 32.75], [-8.04, 1.13, 30.32], [-0.97, 0.59, 29.16], [-6.9, 8.28, 29.68], [-8.64, 7.05, 27.84], [-6.16, 6.39, 49.17], [-7.95, 5.5, 48.08], [-5.28, 4.61, 48.07], [-7.06, 3.73, 46.98], [-6.18, 6.39, 44.35], [-7.96, 5.5, 43.26], [-5.29, 4.61, 43.25], [-7.07, 3.73, 42.15], [-6.18, 6.39, 39.65], [-7.96, 5.5, 38.56], [-5.29, 4.61, 38.55], [-7.07, 3.73, 37.45], [-6.18, 6.39, 34.95], [-7.96, 5.5, 33.85], [-5.29, 4.61, 33.85], [-7.07, 3.73, 32.75], [-6.19, 6.42, 30.34], [-7.64, 5.56, 29.01], [-5.21, 4.2, 28.83], [-7.15, 3.67, 27.99]], "largest_force_eV_per_A": 0.045}, "notes_on_the_results": {"warnings": ["The slab of CuPN₂ carries a field, by which its levels are put 0.14 eV lower at the interface than in its middle. The values are less sure for that.", "Alone, the slab of CuPN₂ has states deep in its gap, as a face that isn't fully reconstructed does. Its bare levels, the dipole and the work may therefore be far from a real surface's, and so may the line-up where the crystals hardly bond.", "r²SCAN all but closes SnO's gap, so its edges are less sure.", "The joined cell has next to no gap in r²SCAN, so the offsets depend on how the states there are filled.", "The crystals have begun to react or mix, and the values include that. These atoms have lost at least half of their shortest bonds to their own crystal, and are bonded to the other: 1 Sn of SnO (from O to N)."]}, "run_times": ["structure search with the learned potential PET-MAD and D3 (260 atoms): 778 s on 16 vCPUs (AMD EPYC).", "r²SCAN+rVV10 potentials and edges of a bulk crystal in our DFT code, 2 runs (4 to 8 atoms): 6 to 7 s each on 16 vCPUs (AMD EPYC, Intel Xeon).", "HSE06 band edges of a bulk crystal in our DFT code, 2 runs (4 to 8 atoms): 8 s each on 16 vCPUs (AMD EPYC).", "r²SCAN+rVV10 relaxation of a slab in our DFT code, 3 runs (100 to 260 atoms): 101 to 1,068 s each on 16 vCPUs (AMD EPYC, Intel Xeon).", "r²SCAN+rVV10 single point of a slab in our DFT code (260 atoms): 449 s on 60 vCPUs (AMD EPYC).", "r²SCAN+rVV10 single point of a slab in our DFT code, 2 runs (100 to 160 atoms): 128 to 211 s each on 16 vCPUs (AMD EPYC, Intel Xeon)."]}